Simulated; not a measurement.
{"material": "P2₁3 PtAl(100) on Cmcm InPO₄(011)", "family": "metals on semiconductors and insulators", "design": {"substrate": "InPO4", "film": "PtAl", "fit": 1}, "method": "One abrupt interface between two stoichiometric slabs in vacuum, at 0 K, with the film strained to the substrate. Indices are on the axes of each space group's standard setting. Each crystal was relaxed beforehand in r²SCAN+rVV10 in VASP. The learned potential PET-MAD ranked its faces and endings, and with D3 chose the arrangement, and but for magnetic metals and some other magnets set the film's thinning and inner displacements and each slab's far face, which DFT holds as they are. r²SCAN+rVV10 in our DFT code (PAW, 480 eV, dipole correction) relaxed up to 6 Å on each side of the interface, and the same atoms of each slab alone, for up to three pairs of endings. The values are those of the pair with the highest work of separation less the cost of its two cuts, which is the potential's less what the bare slabs gain in DFT. Band edges are those of the unstrained bulk crystals in HSE06, plus any spin–orbit shift from r²SCAN in VASP, lined up by the atoms' potentials in each slab's middle, and followed to the interface along any field there.", "check_against_measurements": {"summary": "The barriers were compared with published measurements on 249 pairs, whatever face was measured and with a pair's two barriers related by its measured gap, and were 0.45 eV off for electrons and 0.53 for holes (root mean square), with the largest misses on wide gaps. Their differences between two substrates under one metal beat predicting none, though for electrons only narrowly without the gaps of over 5 eV, but those between two metals on one substrate didn't: they were 0.44 eV off against 0.38, though 70% of those measured at 0.2 eV or more had the right sign. The works were compared with those of 62 pairs, mostly from liquid drops on ceramics or glass and then raised by 28% (the median by which the solid metals' calculated surface energies exceed their liquids' measured surface tensions), and were 0.76 J/m² too high on average, most of all on nitrides, SiC and diamond, and their differences were worse than predicting none (1.04 against 0.54 J/m²). The dipole is unchecked. Where two metals' barriers were calculated to differ by 0.65 eV or more, the measured difference was typically a third of that, so a ranking of metals is the calculation's, and may not hold in real contacts. The 25 electron barriers that were calculated at 0.6 eV or less, with 1.5 eV or more for holes, were 0.5 eV too low on average. About a fifth of the library was added after this comparison: most of its magnets, ordered alloys and semimetals, every crystal of over 24 atoms, and those with Pr, Nd or a noble gas. Eleven electron barriers with those metals, seven of them Cr's, were then 0.77 eV off, or 0.43 without Cr on BN, which was 2.2 eV too low. Three more were stopped unfinished.", "properties": {"electron barrier": {"bar": "missed, with an error in a change of substrate of 0.63 eV, against a bar of 0.40 and 1.31 for predicting no change", "least_change_taken_as_resolved": "0.65 eV"}, "hole barrier": {"bar": "missed, with an error in a change of substrate of 0.80 eV, against a bar of 0.40 and 1.71 for predicting no change", "least_change_taken_as_resolved": "0.8 eV"}}, "failed": {"a barrier's change between two metals on one substrate": "an error of 0.44 eV, against a bar of 0.40 and 0.38 for predicting no change", "work of separation": "an error in a change of 1.04 J/m², against a bar of 0.45 and 0.54 for predicting no change"}}, "known_limit": "Against measurements of liquid metals on crystals with a gap, this method's works of separation did worse than predicting no change. They are those of ideal, clean faces, and can be many times the measured ones, above all on diamond, SiC and nitrides.", "warnings": ["Nothing tests how far the two crystals would react in time, or whether this interface could be grown. Other faces, endings or oxygen contents can give very different values."], "caution": "Some of these results are doubtful; see the notes after them.", "substrate": {"formula": "InPO4", "space_group": "Cmcm", "lattice_lengths_A": [5.329, 7.944, 6.783], "face": "(011)", "cells_in_the_ending": 1, "outer_planes_before_relaxing": "O₄, P at 0.6 Å, In₂ at 1.1 Å, P at 1.7 Å", "on_the_relaxed_bare_face": "each element's outermost atom lies at a depth of 0.0 Å for O, 0.6 Å for P and 1.0 Å for In", "hse06_gap_eV": 4.53, "r2scan_rvv10_gap_without_spin_orbit_coupling_eV": 3.34, "spin_orbit_coupling_included": true, "bare_ionisation_energy_eV": 9.03, "bare_electron_affinity_eV": 4.5}, "film": {"formula": "PtAl", "space_group": "P2_13", "lattice_lengths_A": [4.869, 4.869, 4.869], "face": "(100)", "cells_in_the_ending": 1, "outer_planes_before_relaxing": "PtAl, PtAl at 0.9 Å, PtAl at 2.4 Å", "on_the_relaxed_bare_face": "each element's outermost atom lies at a depth of 0.0 Å for Al and 0.0 Å for Pt", "note": "The lattice lengths are the unstrained crystal's, and the bare levels the strained film's.", "bare_work_function_eV": 4.58}, "fit": "5 cells of PtAl(100) on 2 of InPO₄(011), with [02-1] along [01-1], in 111.3 Å² and 268 atoms; the film is strained by −2.1% and −4.0% in the plane and +3.3% along its normal", "values": {"electron_barrier_eV": 1.41, "hole_barrier_eV": 3.12, "work_of_separation_J_per_m2": 1.41, "shortest_distance_across_A": 1.79, "interface_dipole_eV": -1.33}, "standard_errors": {}, "definitions": {"electron_barrier_eV": "The substrate's conduction edge less the Fermi level.", "hole_barrier_eV": "The Fermi level less the substrate's valence edge.", "work_of_separation_J_per_m2": "The energy to part the interface into two relaxed slabs, with the film still strained.", "shortest_distance_across_A": "The shortest distance between an atom of the substrate and one of the film.", "interface_dipole_eV": "How far joining raises the film's levels against the substrate's, from where a common vacuum level puts them."}, "search": ["the learned potential PET-MAD, with D3's dispersion, relaxed 32 placings, and has a work of separation of 1.53 J/m² for this one", "InPO₄ ends, before relaxing and in one cell of its face, in O₄, P at 0.6 Å, In₂ at 1.1 Å, P at 1.7 Å", "PtAl ends, before relaxing and in one cell of its face, in PtAl, PtAl at 0.9 Å, PtAl at 2.4 Å", "PtAl is chiral, and the search may have laid it in either hand"], "other_endings": [], "bonding": "shortest distance across 1.79 Å (Al–O, the film's atom first); contacts within 1.17 times their covalent radii and 0.7 Å of both atoms' shortest: Al–O 5.4 per nm² at 1.79–2.01 Å, Pt–In 1.8 per nm² at 2.66–2.72 Å, Al–In 0.9 per nm² at 2.78 Å", "structure": {"cell_A": [[0.0, 10.446, 0.0], [-10.658, 0.0, 0.0], [0.0, 0.0, 44.8]], "symbols": "O O O O P In In P O O O O O O O O P In In P O O O O O O O O P In In P O O O O O O O O P In In P O O O O O O O O P In In P O O O O O O O O P In In P O O O O O O O O P In In P O O O O O O O O P In In P O O O O O O O O P In In P O O O O O O O O P In In P O O O O O O O O P In In P O O O O O O O O P In In P O O O O O O O O P In In P O O O O O O O O P In In P O O O O Pt Al Al Pt Pt Al Al Pt Pt Al Al Pt Pt Al Al Pt Pt Al Al Pt Pt Al Al Pt Pt Al Al Pt Pt Al Al Pt Pt Al Al Pt Pt Al Al Pt Pt Al Al Pt Pt Al Al Pt Pt Al Al Pt Pt Al Al Pt Pt Al Al Pt Pt Al Al Pt Pt Al Al Pt Pt Al Al Pt Pt Al Al Pt Pt Al Al Pt Pt Al Al Pt Pt Al Al Pt Pt Al Al Pt Pt Al Al Pt Pt Al Al Pt", "substrate_atoms": 168, "positions_from_the_learned_potential_A": [[-4.07, 1.24, 7.3], [-1.26, 1.23, 7.3], [-5.32, 9.51, 7.36], [-5.33, 4.18, 7.14], [-5.33, 0.57, 7.85], [-2.66, 2.31, 8.36], [-5.33, 7.88, 8.53], [-5.33, 4.44, 8.59], [-5.33, 0.65, 9.38], [-5.33, 5.96, 9.01], [-1.29, 3.84, 9.31], [-4.03, 3.84, 9.31], [-1.4, 8.65, 9.92], [-3.93, 8.66, 9.92], [-2.67, 6.53, 9.98], [-2.67, 1.14, 10.08], [-2.66, 7.94, 10.5], [-5.33, 9.95, 11.06], [-2.66, 4.65, 10.88], [-2.66, 1.43, 11.56], [-2.67, 8.18, 11.99], [-2.67, 2.89, 11.96], [-3.93, 0.75, 12.18], [-1.4, 0.75, 12.18], [-4.05, 5.57, 12.43], [-1.28, 5.57, 12.42], [-5.33, 3.45, 12.57], [-5.33, 8.59, 12.64], [-5.33, 4.89, 13.04], [-2.66, 6.86, 13.59], [-5.33, 1.64, 13.59], [-5.33, 8.83, 14.13], [-5.33, 5.13, 14.53], [-5.33, 10.27, 14.6], [-1.27, 8.14, 14.72], [-4.06, 8.14, 14.72], [-1.39, 2.56, 15.03], [-3.94, 2.56, 15.03], [-2.66, 0.43, 15.15], [-2.66, 5.57, 15.22], [-2.66, 1.87, 15.62], [-5.33, 3.84, 16.16], [-2.66, 9.06, 16.16], [-2.66, 5.81, 16.71], [-2.66, 2.11, 17.11], [-2.66, 7.25, 17.18], [-3.94, 5.12, 17.3], [-1.39, 5.12, 17.3], [-4.06, 9.98, 17.61], [-1.27, 9.98, 17.61], [-5.33, 7.86, 17.73], [-5.33, 2.55, 17.8], [-5.33, 9.29, 18.2], [-2.66, 0.82, 18.74], [-5.33, 6.04, 18.74], [-5.33, 2.79, 19.29], [-5.34, 9.58, 19.69], [-5.32, 4.22, 19.78], [-1.27, 2.08, 19.88], [-4.05, 2.1, 19.88], [-1.4, 7.01, 20.15], [-3.96, 7.02, 20.12], [-2.68, 4.89, 20.4], [-2.65, 10.02, 20.43], [-2.69, 6.37, 20.72], [-5.36, 8.35, 21.31], [-2.62, 3.0, 21.26], [-2.68, 10.26, 21.93], [-2.74, 6.71, 22.21], [-2.65, 1.26, 22.4], [-4.0, 9.63, 22.48], [-1.4, 9.56, 22.53], [-4.04, 3.9, 22.71], [-1.32, 3.9, 22.86], [-5.3, 1.75, 22.75], [-5.32, 7.05, 22.93], [-5.31, 3.16, 23.26], [-2.8, 5.31, 23.68], [-5.46, 0.1, 24.06], [-5.23, 7.23, 24.42], [-5.23, 3.27, 24.77], [-4.41, 8.5, 24.84], [-1.15, 5.82, 24.93], [-4.38, 6.02, 24.95], [-9.4, 1.24, 7.3], [-6.59, 1.23, 7.3], [-10.65, 9.51, 7.36], [-0.0, 4.18, 7.14], [-10.66, 0.57, 7.85], [-7.99, 2.31, 8.36], [-10.65, 7.88, 8.53], [-10.66, 4.44, 8.59], [-0.0, 0.65, 9.38], [-0.0, 5.96, 9.01], [-6.62, 3.84, 9.31], [-9.36, 3.84, 9.31], [-6.73, 8.65, 9.92], [-9.26, 8.66, 9.92], [-8.0, 6.53, 9.98], [-8.0, 1.14, 10.08], [-7.99, 7.94, 10.5], [-10.66, 9.95, 11.06], [-7.99, 4.65, 10.88], [-7.99, 1.43, 11.56], [-7.99, 8.18, 11.99], [-8.0, 2.89, 11.96], [-9.26, 0.75, 12.18], [-6.73, 0.75, 12.18], [-9.38, 5.57, 12.43], [-6.61, 5.57, 12.42], [-0.0, 3.45, 12.57], [0.0, 8.59, 12.64], [0.0, 4.89, 13.04], [-7.99, 6.86, 13.59], [0.0, 1.64, 13.59], [0.0, 8.83, 14.13], [0.0, 5.13, 14.53], [0.0, 10.27, 14.6], [-6.6, 8.14, 14.72], [-9.39, 8.14, 14.72], [-6.72, 2.56, 15.03], [-9.27, 2.56, 15.03], [-7.99, 0.43, 15.15], [-7.99, 5.57, 15.22], [-7.99, 1.87, 15.62], [0.0, 3.84, 16.16], [-7.99, 9.06, 16.16], [-7.99, 5.81, 16.71], [-7.99, 2.11, 17.11], [-7.99, 7.25, 17.18], [-9.27, 5.12, 17.3], [-6.72, 5.12, 17.3], [-9.39, 9.98, 17.61], [-6.6, 9.98, 17.61], [0.0, 7.86, 17.73], [0.0, 2.55, 17.8], [0.0, 9.29, 18.2], [-7.99, 0.82, 18.74], [0.0, 6.04, 18.74], [0.0, 2.79, 19.29], [-10.65, 9.54, 19.7], [-0.02, 4.22, 19.78], [-6.6, 2.09, 19.89], [-9.39, 2.09, 19.89], [-6.72, 6.96, 20.28], [-9.28, 6.94, 20.3], [-7.99, 4.82, 20.29], [-7.99, 10.02, 20.47], [-7.99, 6.23, 20.86], [-0.02, 8.28, 21.33], [-8.0, 3.0, 21.28], [-8.02, 10.23, 21.97], [-7.98, 6.33, 22.38], [-8.03, 1.23, 22.45], [-9.3, 9.5, 22.55], [-6.75, 9.54, 22.59], [-9.4, 3.92, 22.71], [-6.58, 3.87, 22.75], [-0.04, 1.78, 22.87], [-0.19, 6.81, 22.84], [-10.65, 3.21, 23.31], [-7.96, 4.99, 24.06], [-10.65, 10.42, 24.05], [-0.14, 6.95, 24.34], [-10.49, 3.41, 24.83], [-0.6, 8.28, 24.89], [-6.65, 7.3, 25.02], [-9.34, 6.68, 24.79], [-3.81, 3.82, 37.62], [-3.58, 1.34, 37.66], [-5.89, 2.77, 36.84], [-1.41, 2.36, 36.72], [-5.31, 4.74, 35.13], [-3.39, 3.09, 35.22], [-3.2, 5.81, 34.23], [-5.55, 2.04, 34.23], [-3.81, 3.85, 32.69], [-3.58, 1.34, 32.69], [-5.92, 2.79, 31.7], [-1.46, 2.38, 31.73], [-5.3, 4.74, 30.22], [-3.4, 3.09, 30.15], [-3.14, 5.78, 29.32], [-5.58, 2.07, 29.13], [-3.76, 3.85, 27.68], [-3.62, 1.32, 27.52], [-5.93, 2.97, 26.38], [-1.48, 2.48, 26.88], [-10.21, 5.91, 37.62], [-9.97, 3.43, 37.66], [-1.63, 4.86, 36.84], [-7.8, 4.45, 36.72], [-1.05, 6.83, 35.13], [-9.79, 5.18, 35.22], [-9.6, 7.9, 34.23], [-1.28, 4.13, 34.23], [-10.2, 5.94, 32.69], [-9.97, 3.43, 32.69], [-1.65, 4.88, 31.72], [-7.83, 4.48, 31.73], [-0.99, 6.88, 30.23], [-9.78, 5.18, 30.22], [-9.51, 7.89, 29.18], [-1.23, 4.13, 29.28], [-10.13, 5.82, 27.78], [-9.85, 3.46, 26.51], [-1.58, 5.07, 26.7], [-7.75, 4.68, 26.72], [-1.68, 10.09, 37.62], [-1.44, 7.61, 37.66], [-3.76, 9.04, 36.84], [-9.94, 8.62, 36.72], [-3.18, 0.57, 35.13], [-1.26, 9.36, 35.22], [-1.07, 1.63, 34.23], [-3.41, 8.31, 34.23], [-1.68, 10.12, 32.69], [-1.45, 7.61, 32.69], [-3.8, 9.09, 31.72], [-9.97, 8.68, 31.73], [-3.21, 0.61, 30.17], [-1.27, 9.41, 30.19], [-1.05, 1.64, 29.17], [-3.4, 8.33, 29.27], [-1.78, 10.1, 27.67], [-1.36, 7.59, 27.78], [-3.99, 9.1, 26.56], [-9.94, 8.74, 26.88], [-8.08, 1.73, 37.62], [-7.84, 9.69, 37.66], [-10.15, 0.68, 36.84], [-5.67, 0.27, 36.72], [-9.58, 2.66, 35.13], [-7.66, 1.0, 35.22], [-7.47, 3.72, 34.23], [-9.81, 10.4, 34.23], [-8.07, 1.76, 32.69], [-7.84, 9.69, 32.69], [-10.18, 0.72, 31.72], [-5.72, 0.32, 31.72], [-9.6, 2.67, 30.22], [-7.68, 1.05, 30.13], [-7.54, 3.71, 29.16], [-9.82, 10.44, 29.2], [-8.11, 1.85, 27.54], [-7.83, 9.73, 27.6], [-10.29, 0.76, 26.67], [-5.76, 0.46, 26.66], [-5.94, 8.0, 37.62], [-5.71, 5.52, 37.66], [-8.02, 6.95, 36.84], [-3.54, 6.54, 36.72], [-7.45, 8.92, 35.13], [-5.53, 7.27, 35.22], [-5.34, 9.99, 34.23], [-7.68, 6.22, 34.23], [-5.94, 8.03, 32.69], [-5.71, 5.52, 32.69], [-8.05, 6.98, 31.71], [-3.57, 6.58, 31.74], [-7.47, 8.97, 30.2], [-5.54, 7.29, 30.22], [-5.34, 10.03, 29.2], [-7.64, 6.18, 29.23], [-5.97, 8.06, 27.82], [-5.66, 5.48, 27.74], [-8.09, 7.11, 26.18], [-3.53, 6.63, 27.06]], "relaxed_positions_A": [[-4.07, 1.24, 7.3], [-1.26, 1.23, 7.3], [-5.32, 9.51, 7.36], [-5.33, 4.18, 7.14], [-5.33, 0.57, 7.85], [-2.66, 2.31, 8.36], [-5.33, 7.88, 8.53], [-5.33, 4.44, 8.59], [-5.33, 0.65, 9.38], [-5.33, 5.96, 9.01], [-1.29, 3.84, 9.31], [-4.03, 3.84, 9.31], [-1.4, 8.65, 9.92], [-3.93, 8.66, 9.92], [-2.67, 6.53, 9.98], [-2.67, 1.14, 10.08], [-2.66, 7.94, 10.5], [-5.33, 9.95, 11.06], [-2.66, 4.65, 10.88], [-2.66, 1.43, 11.56], [-2.67, 8.18, 11.99], [-2.67, 2.89, 11.96], [-3.93, 0.75, 12.18], [-1.4, 0.75, 12.18], [-4.05, 5.57, 12.43], [-1.28, 5.57, 12.42], [-5.33, 3.45, 12.57], [-5.33, 8.59, 12.64], [-5.33, 4.89, 13.04], [-2.66, 6.86, 13.59], [-5.33, 1.64, 13.59], [-5.33, 8.83, 14.13], [-5.33, 5.13, 14.53], [-5.33, 10.27, 14.6], [-1.27, 8.14, 14.72], [-4.06, 8.14, 14.72], [-1.39, 2.56, 15.03], [-3.94, 2.56, 15.03], [-2.66, 0.43, 15.15], [-2.66, 5.57, 15.22], [-2.66, 1.87, 15.62], [-5.33, 3.84, 16.16], [-2.66, 9.06, 16.16], [-2.66, 5.81, 16.71], [-2.66, 2.11, 17.11], [-2.66, 7.25, 17.18], [-3.94, 5.12, 17.3], [-1.39, 5.12, 17.3], [-4.06, 9.98, 17.61], [-1.27, 9.98, 17.61], [-5.33, 7.86, 17.73], [-5.33, 2.55, 17.8], [-5.33, 9.29, 18.2], [-2.66, 0.82, 18.74], [-5.33, 6.04, 18.74], [-5.33, 2.79, 19.29], [-5.34, 9.58, 19.68], [-5.33, 4.23, 19.76], [-1.27, 2.09, 19.87], [-4.05, 2.11, 19.87], [-1.4, 7.0, 20.14], [-3.95, 7.01, 20.12], [-2.68, 4.86, 20.34], [-2.65, 10.02, 20.4], [-2.69, 6.33, 20.72], [-5.35, 8.34, 21.31], [-2.62, 3.0, 21.29], [-2.69, 10.25, 21.91], [-2.72, 6.63, 22.21], [-2.64, 1.25, 22.38], [-4.0, 9.62, 22.46], [-1.42, 9.54, 22.51], [-4.03, 3.88, 22.74], [-1.31, 3.91, 22.84], [-5.29, 1.74, 22.72], [-5.29, 7.03, 22.88], [-5.31, 3.14, 23.25], [-2.78, 5.29, 23.74], [-5.5, 0.11, 24.07], [-5.24, 7.21, 24.37], [-5.29, 3.24, 24.76], [-4.48, 8.49, 24.82], [-1.1, 5.84, 24.94], [-4.4, 6.01, 24.91], [-9.4, 1.24, 7.3], [-6.59, 1.23, 7.3], [-10.65, 9.51, 7.36], [-0.0, 4.18, 7.14], [-10.66, 0.57, 7.85], [-7.99, 2.31, 8.36], [-10.65, 7.88, 8.53], [-10.66, 4.44, 8.59], [-0.0, 0.65, 9.38], [-0.0, 5.96, 9.01], [-6.62, 3.84, 9.31], [-9.36, 3.84, 9.31], [-6.73, 8.65, 9.92], [-9.26, 8.66, 9.92], [-8.0, 6.53, 9.98], [-8.0, 1.14, 10.08], [-7.99, 7.94, 10.5], [-10.66, 9.95, 11.06], [-7.99, 4.65, 10.88], [-7.99, 1.43, 11.56], [-7.99, 8.18, 11.99], [-8.0, 2.89, 11.96], [-9.26, 0.75, 12.18], [-6.73, 0.75, 12.18], [-9.38, 5.57, 12.43], [-6.61, 5.57, 12.42], [-0.0, 3.45, 12.57], [0.0, 8.59, 12.64], [0.0, 4.89, 13.04], [-7.99, 6.86, 13.59], [0.0, 1.64, 13.59], [0.0, 8.83, 14.13], [0.0, 5.13, 14.53], [0.0, 10.27, 14.6], [-6.6, 8.14, 14.72], [-9.39, 8.14, 14.72], [-6.72, 2.56, 15.03], [-9.27, 2.56, 15.03], [-7.99, 0.43, 15.15], [-7.99, 5.57, 15.22], [-7.99, 1.87, 15.62], [0.0, 3.84, 16.16], [-7.99, 9.06, 16.16], [-7.99, 5.81, 16.71], [-7.99, 2.11, 17.11], [-7.99, 7.25, 17.18], [-9.27, 5.12, 17.3], [-6.72, 5.12, 17.3], [-9.39, 9.98, 17.61], [-6.6, 9.98, 17.61], [0.0, 7.86, 17.73], [0.0, 2.55, 17.8], [0.0, 9.29, 18.2], [-7.99, 0.82, 18.74], [0.0, 6.04, 18.74], [0.0, 2.79, 19.29], [-10.65, 9.54, 19.69], [-0.02, 4.23, 19.77], [-6.6, 2.09, 19.88], [-9.38, 2.09, 19.87], [-6.72, 6.96, 20.23], [-9.28, 6.94, 20.26], [-7.99, 4.82, 20.25], [-8.0, 10.01, 20.43], [-7.99, 6.23, 20.82], [-0.03, 8.28, 21.35], [-8.0, 3.02, 21.29], [-8.03, 10.22, 21.93], [-7.97, 6.35, 22.33], [-8.02, 1.22, 22.4], [-9.3, 9.51, 22.52], [-6.76, 9.52, 22.54], [-9.39, 3.95, 22.68], [-6.56, 3.88, 22.7], [-0.02, 1.8, 22.77], [-0.17, 6.82, 22.85], [-10.63, 3.21, 23.27], [-7.91, 5.04, 24.05], [-10.66, 10.47, 24.05], [-0.1, 6.96, 24.35], [-10.47, 3.36, 24.79], [-0.53, 8.31, 24.9], [-6.69, 7.23, 24.9], [-9.31, 6.67, 24.8], [-3.8, 3.79, 37.68], [-3.56, 1.3, 37.72], [-5.88, 2.74, 36.9], [-1.39, 2.32, 36.78], [-5.3, 4.71, 35.19], [-3.38, 3.05, 35.28], [-3.19, 5.77, 34.29], [-5.53, 2.01, 34.29], [-3.79, 3.81, 32.74], [-3.56, 1.3, 32.75], [-5.91, 2.75, 31.74], [-1.44, 2.34, 31.78], [-5.32, 4.71, 30.24], [-3.42, 3.07, 30.21], [-3.15, 5.78, 29.36], [-5.59, 2.06, 29.14], [-3.79, 3.84, 27.76], [-3.67, 1.3, 27.49], [-5.94, 2.96, 26.41], [-1.52, 2.46, 26.91], [-10.19, 5.88, 37.68], [-9.96, 3.39, 37.72], [-1.61, 4.83, 36.9], [-7.79, 4.41, 36.78], [-1.04, 6.8, 35.19], [-9.77, 5.14, 35.28], [-9.58, 7.86, 34.29], [-1.27, 4.1, 34.29], [-10.19, 5.9, 32.74], [-9.96, 3.39, 32.75], [-1.65, 4.84, 31.78], [-7.81, 4.44, 31.79], [-1.0, 6.84, 30.27], [-9.78, 5.15, 30.28], [-9.53, 7.87, 29.24], [-1.24, 4.11, 29.32], [-10.12, 5.77, 27.84], [-9.87, 3.42, 26.47], [-1.57, 5.07, 26.74], [-7.78, 4.67, 26.74], [-1.67, 10.05, 37.68], [-1.43, 7.57, 37.72], [-3.74, 9.0, 36.9], [-9.92, 8.59, 36.78], [-3.17, 0.53, 35.19], [-1.25, 9.32, 35.28], [-1.06, 1.59, 34.29], [-3.4, 8.28, 34.29], [-1.66, 10.08, 32.74], [-1.43, 7.57, 32.75], [-3.79, 9.06, 31.77], [-9.96, 8.64, 31.79], [-3.24, 0.6, 30.2], [-1.28, 9.39, 30.22], [-1.07, 1.62, 29.21], [-3.43, 8.34, 29.33], [-1.84, 10.08, 27.72], [-1.38, 7.57, 27.84], [-4.05, 9.05, 26.57], [-9.97, 8.69, 26.92], [-8.06, 1.7, 37.68], [-7.82, 9.66, 37.72], [-10.14, 0.65, 36.9], [-5.66, 0.23, 36.78], [-9.56, 2.62, 35.19], [-7.64, 0.96, 35.28], [-7.45, 3.68, 34.29], [-9.79, 10.36, 34.29], [-8.06, 1.72, 32.74], [-7.83, 9.66, 32.75], [-10.17, 0.67, 31.77], [-5.71, 0.28, 31.79], [-9.61, 2.64, 30.28], [-7.68, 1.03, 30.16], [-7.55, 3.7, 29.2], [-9.83, 10.42, 29.23], [-8.17, 1.83, 27.6], [-7.85, 9.69, 27.64], [-10.33, 0.73, 26.72], [-5.82, 0.44, 26.68], [-5.93, 7.97, 37.68], [-5.69, 5.48, 37.72], [-8.01, 6.91, 36.9], [-3.53, 6.5, 36.78], [-7.43, 8.89, 35.19], [-5.51, 7.23, 35.28], [-5.32, 9.95, 34.29], [-7.66, 6.19, 34.29], [-5.92, 7.99, 32.74], [-5.69, 5.48, 32.75], [-8.04, 6.94, 31.77], [-3.56, 6.54, 31.79], [-7.47, 8.95, 30.25], [-5.55, 7.27, 30.27], [-5.36, 10.02, 29.23], [-7.65, 6.18, 29.3], [-5.99, 8.03, 27.87], [-5.68, 5.49, 27.76], [-8.04, 7.13, 26.19], [-3.53, 6.61, 27.07]], "largest_force_eV_per_A": 0.064}, "notes_on_the_results": {"warnings": ["The joined cell has rearranged, moving an atom of Al in PtAl by 1.3 Å, and another search could end elsewhere.", "Alone, the slab of InPO₄ has rearranged, moving an atom of O by 1.4 Å. Its bare levels are that slab's, and the work is measured against it."]}, "run_times": ["structure search with the learned potential PET-MAD and D3 (268 atoms): 766 s on 16 vCPUs (AMD EPYC).", "r²SCAN+rVV10 potentials and edges of a bulk crystal in our DFT code (12 atoms): 8 s on 16 vCPUs (AMD EPYC).", "HSE06 band edges of a bulk crystal in our DFT code (12 atoms): 18 s on 16 vCPUs (AMD EPYC).", "r²SCAN+rVV10 relaxation of a slab in our DFT code, 3 runs (100 to 268 atoms): 167 to 1,367 s each on 16 vCPUs (Intel Xeon).", "r²SCAN+rVV10 single point of a slab in our DFT code (268 atoms): 395 s on 60 vCPUs (AMD EPYC).", "r²SCAN+rVV10 single point of a slab in our DFT code, 2 runs (100 to 168 atoms): 312 to 411 s each on 16 vCPUs (Intel Xeon)."]}